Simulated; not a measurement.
{"material": "Cmcm ScSi(001) on P4₁2₁2 TeO₂(100)", "family": "metals on semiconductors and insulators", "design": {"substrate": "TeO2", "film": "ScSi", "fit": 1}, "method": "One abrupt interface between two stoichiometric slabs in vacuum, at 0 K, with the film strained to the substrate. Indices are on the axes of each space group's standard setting. Each crystal was relaxed beforehand in r²SCAN+rVV10 in VASP. The learned potential PET-MAD ranked its faces and endings, and with D3 chose the arrangement, and but for magnetic metals and some other magnets set the film's thinning and inner displacements and each slab's far face, which DFT holds as they are. r²SCAN+rVV10 in our DFT code (PAW, 480 eV, dipole correction) relaxed up to 6 Å on each side of the interface, and the same atoms of each slab alone, for up to three pairs of endings. The values are those of the pair with the highest work of separation less the cost of its two cuts, which is the potential's less what the bare slabs gain in DFT. Band edges are those of the unstrained bulk crystals in HSE06, plus any spin–orbit shift from r²SCAN in VASP, lined up by the atoms' potentials in each slab's middle, and followed to the interface along any field there.", "check_against_measurements": {"summary": "The barriers were compared with published measurements on 249 pairs, whatever face was measured and with a pair's two barriers related by its measured gap, and were 0.45 eV off for electrons and 0.53 for holes (root mean square), with the largest misses on wide gaps. Their differences between two substrates under one metal beat predicting none, though for electrons only narrowly without the gaps of over 5 eV, but those between two metals on one substrate didn't: they were 0.44 eV off against 0.38, though 70% of those measured at 0.2 eV or more had the right sign. The works were compared with those of 62 pairs, mostly from liquid drops on ceramics or glass and then raised by 28% (the median by which the solid metals' calculated surface energies exceed their liquids' measured surface tensions), and were 0.76 J/m² too high on average, most of all on nitrides, SiC and diamond, and their differences were worse than predicting none (1.04 against 0.54 J/m²). The dipole is unchecked. Where two metals' barriers were calculated to differ by 0.65 eV or more, the measured difference was typically a third of that, so a ranking of metals is the calculation's, and may not hold in real contacts. The 25 electron barriers that were calculated at 0.6 eV or less, with 1.5 eV or more for holes, were 0.5 eV too low on average. About a fifth of the library was added after this comparison: most of its magnets, ordered alloys and semimetals, every crystal of over 24 atoms, and those with Pr, Nd or a noble gas. Eleven electron barriers with those metals, seven of them Cr's, were then 0.77 eV off, or 0.43 without Cr on BN, which was 2.2 eV too low. Three more were stopped unfinished.", "properties": {"electron barrier": {"bar": "missed, with an error in a change of substrate of 0.63 eV, against a bar of 0.40 and 1.31 for predicting no change", "least_change_taken_as_resolved": "0.65 eV"}, "hole barrier": {"bar": "missed, with an error in a change of substrate of 0.80 eV, against a bar of 0.40 and 1.71 for predicting no change", "least_change_taken_as_resolved": "0.8 eV"}}, "failed": {"a barrier's change between two metals on one substrate": "an error of 0.44 eV, against a bar of 0.40 and 0.38 for predicting no change", "work of separation": "an error in a change of 1.04 J/m², against a bar of 0.45 and 0.54 for predicting no change"}}, "known_limit": "Against measurements of liquid metals on crystals with a gap, this method's works of separation did worse than predicting no change. They are those of ideal, clean faces, and can be many times the measured ones, above all on diamond, SiC and nitrides.", "warnings": ["Nothing tests how far the two crystals would react in time, or whether this interface could be grown. Other faces, endings or oxygen contents can give very different values."], "caution": "Some of these results are doubtful; see the notes after them.", "substrate": {"formula": "TeO2", "space_group": "P4_12_12", "lattice_lengths_A": [4.776, 4.776, 7.6], "face": "(100)", "cells_in_the_ending": 1, "outer_planes_before_relaxing": "Te, O at 0.5 Å, O₂ at 1.1 Å, O at 1.6 Å (the cut goes through a plane of Te₂, and leaves it partly filled, with Te)", "on_the_relaxed_bare_face": "each element's outermost atom lies at a depth of 0.0 Å for Te and 0.2 Å for O", "hse06_gap_eV": 4.13, "r2scan_rvv10_gap_without_spin_orbit_coupling_eV": 3.46, "spin_orbit_coupling_included": true, "bare_ionisation_energy_eV": 6.53, "bare_electron_affinity_eV": 2.4}, "film": {"formula": "ScSi", "space_group": "Cmcm", "lattice_lengths_A": [3.986, 9.885, 3.663], "face": "(001)", "cells_in_the_ending": 1, "outer_planes_before_relaxing": "ScSi, ScSi at 1.8 Å", "on_the_relaxed_bare_face": "each element's outermost atom lies at a depth of 0.0 Å for Si and 0.1 Å for Sc", "note": "The lattice lengths are the unstrained crystal's, and the bare levels the strained film's.", "bare_work_function_eV": 3.52}, "fit": "4 cells of ScSi(001) on 2 of TeO₂(100), with [100] along [001], in 72.6 Å² and 152 atoms; the film is strained by −3.4% and −4.7% in the plane and +3.1% along its normal", "values": {"electron_barrier_eV": 0.98, "hole_barrier_eV": 3.14, "work_of_separation_J_per_m2": 2.32, "shortest_distance_across_A": 1.95, "interface_dipole_eV": 0.13}, "standard_errors": {}, "definitions": {"electron_barrier_eV": "The substrate's conduction edge less the Fermi level.", "hole_barrier_eV": "The Fermi level less the substrate's valence edge.", "work_of_separation_J_per_m2": "The energy to part the interface into two relaxed slabs, with the film still strained.", "shortest_distance_across_A": "The shortest distance between an atom of the substrate and one of the film.", "interface_dipole_eV": "How far joining raises the film's levels against the substrate's, from where a common vacuum level puts them."}, "search": ["the learned potential PET-MAD, with D3's dispersion, relaxed 32 placings, and has a work of separation of 2.51 J/m² for this one", "TeO₂ ends, before relaxing and in one cell of its face, in Te, O at 0.5 Å, O₂ at 1.1 Å, O at 1.6 Å (the cut goes through a plane of Te₂, and leaves it partly filled, with Te)", "ScSi ends, before relaxing and in one cell of its face, in ScSi, ScSi at 1.8 Å"], "other_endings": [], "bonding": "shortest distance across 1.95 Å (Sc–O, the film's atom first); contacts within 1.17 times their covalent radii and 0.7 Å of both atoms' shortest: Sc–O 12.4 per nm² at 1.95–2.43 Å, Si–Te 2.8 per nm² at 2.58–2.63 Å, Sc–Te 1.4 per nm² at 2.92 Å", "structure": {"cell_A": [[0.0, 7.6, 0.0], [-9.552, 0.0, 0.0], [0.0, 0.0, 46.08]], "symbols": "Te O O O O Te Te O O O O Te Te O O O O Te Te O O O O Te Te O O O O Te Te O O O O Te Te O O O O Te Te O O O O Te Te O O O O Te Te O O O O Te Te O O O O Te Te O O O O Te Te O O O O Te Te O O O O Te Te O O O O Te Te O O O O Te Sc Si Sc Si Sc Si Sc Si Sc Si Sc Si Sc Si Sc Si Sc Si Sc Si Sc Si Sc Si Sc Si Sc Si Sc Si Sc Si Sc Si Sc Si Sc Si Sc Si Sc Si Sc Si Sc Si Sc Si Sc Si Sc Si Sc Si Sc Si", "substrate_atoms": 96, "positions_from_the_learned_potential_A": [[-0.1, 7.51, 6.88], [-1.59, 6.4, 7.06], [-3.12, 4.14, 7.85], [-0.72, 1.51, 7.62], [-3.89, 6.99, 8.44], [-2.53, 5.55, 8.84], [-2.3, 2.03, 9.09], [-1.15, 3.41, 9.68], [-4.05, 5.25, 10.28], [-1.66, 0.58, 10.18], [-3.53, 2.41, 10.74], [-4.66, 3.82, 11.34], [-0.13, 0.01, 11.5], [-1.26, 6.19, 12.05], [-3.04, 4.29, 12.6], [-0.66, 1.41, 12.68], [-3.62, 7.11, 13.18], [-2.5, 5.7, 13.73], [-2.28, 1.9, 13.95], [-1.16, 3.31, 14.49], [-4.12, 5.21, 14.99], [-1.73, 0.49, 15.07], [-3.54, 2.39, 15.57], [-4.67, 3.8, 16.11], [-0.11, 0.0, 16.33], [-1.23, 6.19, 16.88], [-3.04, 4.29, 17.38], [-0.66, 1.41, 17.46], [-3.62, 7.11, 17.96], [-2.5, 5.7, 18.5], [-2.28, 1.9, 18.72], [-1.16, 3.31, 19.27], [-4.12, 5.21, 19.77], [-1.73, 0.49, 19.84], [-3.49, 2.44, 20.45], [-4.72, 3.82, 20.88], [-0.17, 0.07, 21.03], [-1.27, 6.17, 21.57], [-3.32, 4.41, 22.47], [-0.71, 1.31, 22.34], [-3.62, 7.14, 22.89], [-2.32, 5.81, 23.25], [-2.23, 2.11, 23.59], [-1.09, 3.49, 23.94], [-3.18, 5.65, 25.68], [-1.76, 0.69, 24.8], [-3.28, 2.82, 25.62], [-5.01, 3.75, 25.39], [-4.88, 7.51, 6.88], [-6.37, 6.4, 7.06], [-7.9, 4.14, 7.85], [-5.49, 1.51, 7.62], [-8.67, 6.99, 8.44], [-7.31, 5.55, 8.84], [-7.08, 2.03, 9.09], [-5.93, 3.41, 9.68], [-8.83, 5.25, 10.28], [-6.43, 0.58, 10.18], [-8.31, 2.41, 10.74], [-9.44, 3.82, 11.34], [-4.91, 0.01, 11.5], [-6.03, 6.19, 12.05], [-7.82, 4.29, 12.6], [-5.43, 1.41, 12.68], [-8.4, 7.11, 13.18], [-7.27, 5.7, 13.73], [-7.05, 1.9, 13.95], [-5.93, 3.31, 14.49], [-8.9, 5.21, 14.99], [-6.51, 0.49, 15.07], [-8.32, 2.39, 15.57], [-9.44, 3.8, 16.11], [-4.88, 0.0, 16.33], [-6.01, 6.19, 16.88], [-7.82, 4.29, 17.38], [-5.43, 1.41, 17.46], [-8.4, 7.11, 17.96], [-7.27, 5.7, 18.5], [-7.05, 1.9, 18.72], [-5.93, 3.31, 19.27], [-8.9, 5.21, 19.77], [-6.51, 0.49, 19.84], [-8.41, 2.3, 20.36], [-9.45, 3.8, 20.94], [-4.99, 0.05, 21.26], [-6.01, 6.1, 21.51], [-8.03, 4.15, 22.29], [-5.85, 1.21, 22.54], [-8.19, 6.89, 23.07], [-6.97, 5.35, 23.36], [-7.25, 0.89, 24.08], [-6.06, 2.1, 25.47], [-7.74, 4.96, 25.14], [-6.15, 7.03, 24.65], [-7.96, 0.49, 26.07], [-9.39, 3.19, 26.77], [-2.33, 7.59, 39.12], [-5.14, 7.6, 39.2], [-4.41, 1.9, 37.27], [-1.73, 1.89, 37.27], [-2.34, 7.59, 35.38], [-5.0, 7.6, 35.38], [-4.4, 1.9, 33.52], [-1.74, 1.88, 33.52], [-2.35, 7.56, 31.73], [-5.02, 0.01, 31.64], [-4.36, 1.81, 29.6], [-1.75, 1.89, 30.0], [-2.88, 7.55, 26.24], [-5.13, 7.44, 27.88], [-7.1, 1.89, 39.12], [-0.37, 1.9, 39.2], [-9.19, 3.8, 37.27], [-6.51, 3.79, 37.27], [-7.11, 1.89, 35.38], [-0.22, 1.9, 35.38], [-9.18, 3.8, 33.52], [-6.51, 3.78, 33.52], [-7.1, 1.9, 31.63], [-0.19, 1.93, 31.7], [-9.3, 3.75, 29.64], [-6.58, 3.83, 29.71], [-6.94, 1.75, 27.35], [-1.12, 1.25, 27.93], [-2.33, 3.79, 39.12], [-5.14, 3.8, 39.2], [-4.41, 5.7, 37.27], [-1.73, 5.69, 37.27], [-2.34, 3.79, 35.38], [-5.0, 3.8, 35.38], [-4.4, 5.7, 33.52], [-1.74, 5.68, 33.52], [-2.36, 3.83, 31.67], [-5.03, 3.76, 31.57], [-4.42, 5.72, 29.77], [-1.71, 5.77, 29.68], [-2.43, 4.37, 26.96], [-5.02, 3.86, 27.98], [-7.1, 5.69, 39.12], [-0.37, 5.7, 39.2], [-9.19, 7.6, 37.27], [-6.51, 7.59, 37.27], [-7.11, 5.69, 35.38], [-0.22, 5.7, 35.38], [-9.18, 0.0, 33.52], [-6.51, 7.58, 33.52], [-7.12, 5.69, 31.66], [-0.23, 5.66, 31.62], [-9.18, 0.01, 29.92], [-6.51, 7.57, 29.71], [-7.31, 6.29, 26.52], [-0.57, 6.47, 27.7]], "relaxed_positions_A": [[-0.1, 7.51, 6.88], [-1.59, 6.4, 7.06], [-3.12, 4.14, 7.85], [-0.72, 1.51, 7.62], [-3.89, 6.99, 8.44], [-2.53, 5.55, 8.84], [-2.3, 2.03, 9.09], [-1.15, 3.41, 9.68], [-4.05, 5.25, 10.28], [-1.66, 0.58, 10.18], [-3.53, 2.41, 10.74], [-4.66, 3.82, 11.34], [-0.13, 0.01, 11.5], [-1.26, 6.19, 12.05], [-3.04, 4.29, 12.6], [-0.66, 1.41, 12.68], [-3.62, 7.11, 13.18], [-2.5, 5.7, 13.73], [-2.28, 1.9, 13.95], [-1.16, 3.31, 14.49], [-4.12, 5.21, 14.99], [-1.73, 0.49, 15.07], [-3.54, 2.39, 15.57], [-4.67, 3.8, 16.11], [-0.11, 0.0, 16.33], [-1.23, 6.19, 16.88], [-3.04, 4.29, 17.38], [-0.66, 1.41, 17.46], [-3.62, 7.11, 17.96], [-2.5, 5.7, 18.5], [-2.28, 1.9, 18.72], [-1.16, 3.31, 19.27], [-4.12, 5.21, 19.77], [-1.73, 0.49, 19.84], [-3.51, 2.43, 20.4], [-4.7, 3.82, 20.89], [-0.15, 0.04, 21.05], [-1.25, 6.16, 21.56], [-3.24, 4.38, 22.38], [-0.69, 1.29, 22.32], [-3.64, 7.06, 22.86], [-2.31, 5.77, 23.23], [-2.25, 2.05, 23.58], [-1.09, 3.41, 23.93], [-3.23, 5.53, 25.57], [-1.84, 0.59, 24.74], [-3.31, 2.72, 25.49], [-4.96, 3.75, 25.26], [-4.88, 7.51, 6.88], [-6.37, 6.4, 7.06], [-7.9, 4.14, 7.85], [-5.49, 1.51, 7.62], [-8.67, 6.99, 8.44], [-7.31, 5.55, 8.84], [-7.08, 2.03, 9.09], [-5.93, 3.41, 9.68], [-8.83, 5.25, 10.28], [-6.43, 0.58, 10.18], [-8.31, 2.41, 10.74], [-9.44, 3.82, 11.34], [-4.91, 0.01, 11.5], [-6.03, 6.19, 12.05], [-7.82, 4.29, 12.6], [-5.43, 1.41, 12.68], [-8.4, 7.11, 13.18], [-7.27, 5.7, 13.73], [-7.05, 1.9, 13.95], [-5.93, 3.31, 14.49], [-8.9, 5.21, 14.99], [-6.51, 0.49, 15.07], [-8.32, 2.39, 15.57], [-9.44, 3.8, 16.11], [-4.88, 0.0, 16.33], [-6.01, 6.19, 16.88], [-7.82, 4.29, 17.38], [-5.43, 1.41, 17.46], [-8.4, 7.11, 17.96], [-7.27, 5.7, 18.5], [-7.05, 1.9, 18.72], [-5.93, 3.31, 19.27], [-8.9, 5.21, 19.77], [-6.51, 0.49, 19.84], [-8.4, 2.3, 20.31], [-9.43, 3.79, 20.94], [-4.95, 0.04, 21.25], [-6.0, 6.12, 21.48], [-7.97, 4.14, 22.2], [-5.75, 1.22, 22.49], [-8.24, 6.91, 22.98], [-7.02, 5.4, 23.33], [-7.24, 0.95, 24.04], [-6.1, 2.13, 25.37], [-7.85, 5.01, 25.05], [-6.18, 7.06, 24.56], [-8.01, 0.54, 25.91], [-9.46, 3.16, 26.79], [-2.46, 7.58, 39.09], [-5.28, 7.58, 39.16], [-4.55, 1.88, 37.23], [-1.87, 1.88, 37.24], [-2.47, 7.58, 35.35], [-5.14, 7.58, 35.35], [-4.54, 1.89, 33.49], [-1.88, 1.87, 33.49], [-2.45, 7.56, 31.67], [-5.11, 0.0, 31.58], [-4.5, 1.82, 29.57], [-1.86, 1.86, 29.9], [-2.98, 7.44, 26.18], [-5.25, 7.36, 27.79], [-7.24, 1.88, 39.09], [-0.5, 1.88, 39.16], [-9.33, 3.78, 37.23], [-6.64, 3.78, 37.24], [-7.25, 1.88, 35.35], [-0.36, 1.88, 35.35], [-9.32, 3.79, 33.49], [-6.65, 3.77, 33.49], [-7.2, 1.89, 31.56], [-0.29, 1.91, 31.64], [-9.38, 3.75, 29.65], [-6.64, 3.83, 29.68], [-6.98, 1.77, 27.28], [-1.21, 1.2, 27.83], [-2.46, 3.78, 39.09], [-5.28, 3.78, 39.16], [-4.55, 5.68, 37.23], [-1.87, 5.68, 37.24], [-2.47, 3.78, 35.35], [-5.14, 3.78, 35.35], [-4.54, 5.69, 33.49], [-1.88, 5.67, 33.49], [-2.44, 3.8, 31.59], [-5.13, 3.74, 31.54], [-4.52, 5.68, 29.75], [-1.81, 5.77, 29.61], [-2.51, 4.28, 26.95], [-5.12, 3.87, 27.89], [-7.24, 5.68, 39.09], [-0.5, 5.68, 39.16], [-9.33, 7.58, 37.23], [-6.64, 7.58, 37.24], [-7.25, 5.68, 35.35], [-0.36, 5.68, 35.35], [-9.32, -0.01, 33.49], [-6.65, 7.57, 33.49], [-7.21, 5.67, 31.63], [-0.34, 5.66, 31.58], [-9.3, 0.02, 29.86], [-6.61, 7.53, 29.63], [-7.5, 6.32, 26.46], [-0.65, 6.42, 27.63]], "largest_force_eV_per_A": 0.083}, "notes_on_the_results": {"warnings": ["TeO₂'s bare levels, and so the dipole, are those of its partly filled plane, and may be far from a real surface's. So may the line-up, where the crystals hardly bond.", "The joined cell has rearranged, moving an atom of O in TeO₂ by 2.0 Å and an atom of Sc in ScSi by 1.7 Å, and another search could end elsewhere.", "The crystals have begun to react or mix, and the values include that. These atoms have lost at least half of their shortest bonds to their own crystal, and are bonded to the other: 3 O of TeO₂ (from Te to Sc), 1 Te of TeO₂ (from O to Si) and 1 Sc of ScSi (from Si to O)."]}, "run_times": ["structure search with the learned potential PET-MAD and D3 (152 atoms): 447 s on 16 vCPUs (Intel Xeon).", "r²SCAN+rVV10 potentials and edges of a bulk crystal in our DFT code (12 atoms): 5 s on 16 vCPUs (AMD EPYC).", "HSE06 band edges of a bulk crystal in our DFT code (12 atoms): 10 s on 16 vCPUs (AMD EPYC).", "r²SCAN+rVV10 relaxation of a slab in our DFT code, 3 runs (56 to 152 atoms): 23 to 455 s each on 16 vCPUs (AMD EPYC).", "r²SCAN+rVV10 single point of a slab in our DFT code, 3 runs (56 to 152 atoms): 24 to 281 s each on 16 vCPUs (AMD EPYC)."]}